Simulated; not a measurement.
{"series": "Paramagnetic pairs with Zr on a site of Si in α-quartz SiO₂, at the charge +2", "what_changes": "its partner (a small v is a vacancy)", "about": "These values are gathered from the members' own records, and the series may have further members that aren't given here. A pair of members is compared in the methods that have both. The methods disagree on it if two put it in opposite orders, each by more than any stated margin, and it's otherwise too close to tell if one is within that margin. Signs are counted likewise. A percentage is null where the mean size is within the margin. Agreement between methods doesn't show that they're right.", "quantities": [{"quantity": "the principal hyperfine coupling of ¹⁷O, for the shell and along the axis where it's largest in HSE06, in MHz", "methods_and_checks": ["These are calculated by DFT in VASP, in HSE06, a dielectric-dependent PBE0, r²SCAN and PBEsol, all at HSE06's static structure, with no spin–orbit coupling. Even in the hybrids, a small isotropic part can be off by tens of per cent or more for that reason, as each record's tests on radicals show. Each cell has one k-point. For the same spin density a coupling goes as 1/S. Against measured couplings, HSE06's median error in size was 7% for nuclei other than transition-metal guests' own, which passed our check, and 39% for those, which missed it: d³ and d⁵ ions were too small, and the d⁷ and d⁸ ions of Co, Ni and Cu too large."], "members": [{"member": "Cu_i, S = 1/2", "note": "a small coupling of Zr is rough; the PAW file's error in its metal's a is large", "HSE06": -59.5, "DD-PBE0": -51.2, "r²SCAN": -69.2, "PBEsol": -66.7}, {"member": "N_O, S = 1/2", "note": "a small coupling of Zr is rough", "HSE06": -138.0, "DD-PBE0": -147.0, "r²SCAN": -149.0, "PBEsol": -116.0}, {"member": "O_i, S = 1", "note": "a small coupling of Zr is rough", "HSE06": -103.0, "DD-PBE0": -126.0, "PBEsol": -65.5}]}, {"quantity": "the principal hyperfine coupling of ²⁹Si, for the shell and along the axis where it's largest in HSE06, in MHz", "methods_and_checks": ["These are calculated by DFT in VASP, in HSE06, a dielectric-dependent PBE0, r²SCAN and PBEsol, all at HSE06's static structure, with no spin–orbit coupling. Even in the hybrids, a small isotropic part can be off by tens of per cent or more for that reason, as each record's tests on radicals show. Each cell has one k-point. For the same spin density a coupling goes as 1/S. Against measured couplings, HSE06's median error in size was 7% for nuclei other than transition-metal guests' own, which passed our check, and 39% for those, which missed it: d³ and d⁵ ions were too small, and the d⁷ and d⁸ ions of Co, Ni and Cu too large."], "members": [{"member": "Cu_i, S = 1/2", "note": "a small coupling of Zr is rough; the PAW file's error in its metal's a is large", "HSE06": 3.63, "DD-PBE0": 2.96, "r²SCAN": 5.14, "PBEsol": 5.18}, {"member": "N_O, S = 1/2", "note": "a small coupling of Zr is rough", "HSE06": 16.9, "DD-PBE0": 21.5, "r²SCAN": 18.5, "PBEsol": 11.6}, {"member": "O_i, S = 1", "note": "a small coupling of Zr is rough", "HSE06": -16.1, "DD-PBE0": -14.4, "r²SCAN": -17.4, "PBEsol": -20.9}], "agreement": {"margin": 1.0, "all methods": {"on_each_member's_sign": {"agree": 3, "disagree": 0}, "on_each_pair's_order": {"agree": 3, "disagree": 0}}, "DD-PBE0 against HSE06": {"on_each_member's_sign": {"agree": 3, "disagree": 0}, "on_each_pair's_order": {"agree": 3, "disagree": 0}, "mean_difference": 1.88, "mean_absolute_difference_as_percent_of_the_mean_size": 19.0, "mean_absolute_difference_in_changes_between_members_as_percent_of_their_mean_size": 16.0}, "r²SCAN against HSE06": {"on_each_member's_sign": {"agree": 3, "disagree": 0}, "on_each_pair's_order": {"agree": 3, "disagree": 0}, "mean_difference": 0.603, "mean_absolute_difference_as_percent_of_the_mean_size": 12.0, "mean_absolute_difference_in_changes_between_members_as_percent_of_their_mean_size": 8.8}, "PBEsol against HSE06": {"on_each_member's_sign": {"agree": 3, "disagree": 0}, "on_each_pair's_order": {"agree": 3, "disagree": 0}, "mean_difference": -2.85, "mean_absolute_difference_as_percent_of_the_mean_size": 31.8, "mean_absolute_difference_in_changes_between_members_as_percent_of_their_mean_size": 20.8}}}]}